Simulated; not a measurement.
{"series": "Single impacts of F at 25 eV on bare Ru(0001), along the normal", "what_changes": "the aim", "about": "These values are gathered from the members' own records, and the series may have further members that aren't given here. A pair of members is compared in the methods that have both. The methods disagree on it if two put it in opposite orders, each by more than any stated margin, and it's otherwise too close to tell if one is within that margin. Signs are counted likewise. A percentage is null where the mean size is within the margin. Agreement between methods doesn't show that they're right.", "quantities": [{"quantity": "the share of its energy that the projectile takes away, in %", "methods_and_checks": ["Each value is from one trajectory of a neutral atom into a slab at rest, by Born–Oppenheimer dynamics in VASP in the functional that is named. It hasn't been checked against measurements. The periodic cells are small, which can change what leaves and the damage. Such cells were tested against much larger ones with Ar, on a learned potential. Where either cell lost an atom off its top, both lost as many in about 70%. The counts of broken bonds differed by 28% of their mean. Bonds are judged by distance."], "members": [{"member": "a point 0.1 Å from the highest Ru atom", "note": "In r²SCAN: The F is reflected, and keeps 11.21 eV (44.9% of its energy). Nothing else leaves within 132 fs. No bond is left broken or new.", "r²SCAN": 44.9}, {"member": "point 1 of an evenly scattered sequence", "note": "In r²SCAN: The F is reflected, and keeps 14.74 eV (59.0% of its energy). Nothing else leaves within 129 fs. No bond is left broken or new.", "r²SCAN": 59.0}]}, {"quantity": "the projectile's greatest depth beneath the host's highest atom, in Å", "methods_and_checks": ["Each value is from one trajectory of a neutral atom into a slab at rest, by Born–Oppenheimer dynamics in VASP in the functional that is named. It hasn't been checked against measurements."], "members": [{"member": "a point 0.1 Å from the highest Ru atom", "r²SCAN": -1.13}, {"member": "point 1 of an evenly scattered sequence", "r²SCAN": -0.79}]}, {"quantity": "the greatest kinetic energy of any of the slab's atoms, in eV", "methods_and_checks": ["Each value is from one trajectory of a neutral atom into a slab at rest, by Born–Oppenheimer dynamics in VASP in the functional that is named. It hasn't been checked against measurements."], "members": [{"member": "a point 0.1 Å from the highest Ru atom", "r²SCAN": 13.58}, {"member": "point 1 of an evenly scattered sequence", "r²SCAN": 7.63}]}, {"quantity": "the potential energy at the step with the greatest force on the projectile, in eV", "methods_and_checks": ["Single points in VASP on structures from one r²SCAN trajectory for each member, counted from the slab at rest and the projectile far away. All the methods share those structures, and what an impact leaves is partly chance, so their agreement doesn't make a jump between members a trend. No such energy has been checked against a measurement."], "members": [{"member": "a point 0.1 Å from the highest Ru atom", "r²SCAN": 20.88, "r²SCAN+rVV10": 20.75, "PBEsol": 20.04, "RPBE": 21.55}, {"member": "point 1 of an evenly scattered sequence", "r²SCAN": 13.91, "r²SCAN+rVV10": 13.78, "PBEsol": 13.11, "RPBE": 14.62}], "agreement": {"margin": 0.2, "all methods": {"on_each_member's_sign": {"agree": 2, "disagree": 0}, "on_each_pair's_order": {"agree": 1, "disagree": 0}}, "r²SCAN+rVV10 against r²SCAN": {"on_each_member's_sign": {"agree": 2, "disagree": 0}, "on_each_pair's_order": {"agree": 1, "disagree": 0}, "mean_difference": -0.13, "mean_absolute_difference_as_percent_of_the_mean_size": 0.7, "mean_absolute_difference_in_changes_between_members_as_percent_of_their_mean_size": 0.0}, "PBEsol against r²SCAN": {"on_each_member's_sign": {"agree": 2, "disagree": 0}, "on_each_pair's_order": {"agree": 1, "disagree": 0}, "mean_difference": -0.82, "mean_absolute_difference_as_percent_of_the_mean_size": 4.7, "mean_absolute_difference_in_changes_between_members_as_percent_of_their_mean_size": 0.6}, "RPBE against r²SCAN": {"on_each_member's_sign": {"agree": 2, "disagree": 0}, "on_each_pair's_order": {"agree": 1, "disagree": 0}, "mean_difference": 0.69, "mean_absolute_difference_as_percent_of_the_mean_size": 4.0, "mean_absolute_difference_in_changes_between_members_as_percent_of_their_mean_size": 0.6}}}]}